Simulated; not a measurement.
{"material": "P6₃mc BeO(10-10) on R-3m CsICl₂(12-32)", "family": "junctions of semiconductors and insulators", "design": {"substrate": "CsICl2", "film": "BeO", "fit": 1}, "method": "One abrupt interface between two stoichiometric slabs in vacuum, at 0 K, with the film strained to the substrate. Each crystal was relaxed beforehand in r²SCAN+rVV10 in VASP. The learned potential PET-MAD ranked its faces and endings, and with D3 chose the arrangement, and but for a ferromagnet set the film's thinning and inner displacements and each slab's far face, which DFT holds as they are. r²SCAN+rVV10 in our DFT code (PAW, 480 eV, dipole correction) relaxed up to 6 Å on each side of the interface, and the same atoms of each slab alone, for up to three pairs of endings. The values are those of the pair with the highest work of separation less what its two cuts cost in the potential. Band edges are those of the unstrained bulk crystals in HSE06, plus any spin–orbit shift from r²SCAN in VASP, lined up by the atoms' potentials in each slab's middle, and followed to the interface along any field there.", "check_against_measurements": {"summary": "The valence offsets were compared with published measurements on 103 pairs, whatever face was measured, and the conduction offsets on 40, many of them derived from measured gaps. They were 0.91 and 0.93 eV off (root mean square). Half of the valence offsets were within 0.38 eV, but 19 missed by over 1 eV, and the worst by 3.9 eV. Sorted afterwards, those with a face that is said to be made neutral by a partly filled plane, or with a warning of a field, did no better than predicting no change, and those with a gap of over 6 eV were about 1.2 eV off. The work and the dipole are unchecked. About a fifth of the library was added after this comparison: most of its magnets, ordered alloys and semimetals, every crystal of over 24 atoms, and those with Pr, Nd or a noble gas.", "properties": {"valence offset": {"bar": "missed, with a mean error in a change of 0.92 eV, against a bar of 0.35 and 1.76 for predicting no change", "least_change_taken_as_resolved": "0.95 eV"}, "conduction offset": {"bar": "missed, with a mean error in a change of 0.70 eV, against a bar of 0.35 and 1.42 for predicting no change", "least_change_taken_as_resolved": "0.95 eV"}}}, "warnings": ["Nothing tests whether the two crystals would react, or whether this interface could be grown. Other faces, endings or oxygen contents can give very different values."], "substrate": {"formula": "CsICl2", "space_group": "R-3m", "lattice_lengths_A": [6.236, 6.236, 12.248], "face": "(12-32)", "cells_in_the_ending": 1, "outer_planes_before_relaxing": "Cl, CsI at 0.8 Å, Cl at 1.6 Å, Cl at 1.9 Å", "hse06_gap_eV": 3.21, "spin_orbit_coupling_included": true, "bare_ionisation_energy_eV": 6.52, "bare_electron_affinity_eV": 3.32}, "film": {"formula": "BeO", "space_group": "P6_3mc", "lattice_lengths_A": [2.689, 2.689, 4.366], "face": "(10-10)", "cells_in_the_ending": 1, "outer_planes_before_relaxing": "BeO, BeO at 0.8 Å, BeO at 2.3 Å", "hse06_gap_eV": 9.59, "spin_orbit_coupling_included": false, "bare_ionisation_energy_eV": 8.48, "bare_electron_affinity_eV": -1.12}, "fit": "6 cells of BeO(10-10) on 1 of CsICl₂(12-32), with [1-210] along [2-201], in 71.0 Å² and 208 atoms; the film is strained by +3.2% and −2.3% in the plane and −0.3% along its normal", "values": {"valence_offset_eV": -1.51, "conduction_offset_eV": 4.88, "work_of_separation_J_per_m2": 0.28, "shortest_distance_across_A": 2.27, "interface_dipole_eV": 0.44, "alignment": "straddling (type I), with the lower conduction edge in CsICl₂ and the higher valence edge in CsICl₂"}, "standard_errors": {}, "definitions": {"valence_offset_eV": "The film's valence edge less the substrate's.", "conduction_offset_eV": "The film's conduction edge less the substrate's.", "work_of_separation_J_per_m2": "The energy to part the interface into two relaxed slabs, with the film still strained.", "shortest_distance_across_A": "The shortest distance between an atom of the substrate and one of the film.", "interface_dipole_eV": "How far joining raises the film's levels against the substrate's, from where a common vacuum level puts them."}, "search": ["the learned potential PET-MAD, with D3's dispersion, relaxed 32 placings, and has a work of separation of 0.31 J/m² for this one", "CsICl₂ ends, before relaxing and in one cell of its face, in Cl, CsI at 0.8 Å, Cl at 1.6 Å, Cl at 1.9 Å", "BeO ends, before relaxing and in one cell of its face, in BeO, BeO at 0.8 Å, BeO at 2.3 Å"], "other_endings": [], "bonding": "shortest distance across 2.27 Å (Be–Cl, the film's atom first); contacts within 1.17 times their covalent radii and 0.7 Å of both atoms' shortest: Be–Cl 1.4 per nm² at 2.27 Å, O–Cs 1.4 per nm² at 3.06 Å", "structure": {"cell_A": [[8.278, 0.0, 0.0], [-2.461, 8.578, 0.0], [0.0, 0.0, 50.4]], "symbols": "Cl Cs I Cl Cl Cs I Cl Cl Cs I Cl Cl Cs I Cl Cl Cs I Cl Cl Cs I Cl Cl Cs I Cl Cl Cs I Cl Cl Cs I Cl Cl Cs I Cl Be O Be O Be O Be O Be O Be O Be O Be O Be O Be O Be O Be O Be O Be O Be O Be O Be O Be O Be O Be O Be O Be O Be O Be O Be O Be O Be O Be O Be O Be O Be O Be O Be O Be O Be O Be O Be O Be O Be O Be O Be O Be O Be O Be O Be O Be O Be O Be O Be O Be O Be O Be O Be O Be O Be O Be O Be O Be O Be O Be O Be O Be O Be O Be O Be O Be O Be O Be O Be O Be O Be O Be O Be O Be O Be O Be O Be O Be O Be O Be O Be O Be O Be O Be O", "substrate_atoms": 40, "positions_from_the_learned_potential_A": [[5.35, 4.79, 7.28], [-0.14, 6.77, 8.36], [4.0, 6.82, 8.0], [5.12, 0.28, 8.82], [0.81, 1.18, 9.21], [3.67, 3.18, 10.15], [-0.51, 3.17, 10.04], [6.45, 5.21, 10.93], [1.82, 6.06, 11.26], [4.68, 8.16, 12.01], [0.56, 8.14, 12.08], [1.76, 1.64, 12.88], [5.4, 2.47, 13.2], [-0.0, 4.53, 14.01], [4.14, 4.53, 14.01], [2.88, 6.6, 14.81], [-1.76, 7.43, 15.14], [3.58, 0.92, 15.94], [7.72, 0.92, 15.94], [6.46, 2.99, 16.75], [1.82, 3.81, 17.07], [4.7, 5.88, 17.88], [0.56, 5.88, 17.88], [-0.7, 7.95, 18.69], [5.4, 0.2, 19.01], [-0.0, 2.27, 19.82], [4.14, 2.27, 19.82], [2.88, 4.33, 20.62], [6.57, 5.16, 21.0], [1.11, 7.23, 21.8], [5.29, 7.24, 21.76], [6.47, 0.74, 22.52], [1.79, 1.67, 22.92], [4.67, 3.62, 23.64], [0.46, 3.64, 23.92], [-0.89, 5.57, 24.87], [3.11, 6.44, 24.9], [0.06, 0.03, 25.5], [1.8, 8.51, 25.56], [3.02, 2.04, 26.37], [-0.88, 4.62, 42.91], [-0.83, 6.11, 43.12], [6.08, 6.62, 42.5], [-2.12, 8.27, 42.44], [6.01, 4.51, 40.82], [6.07, 6.12, 40.84], [-0.82, 6.63, 40.1], [-0.75, 8.27, 40.11], [-0.89, 4.5, 38.55], [-0.83, 6.13, 38.54], [6.08, 6.64, 37.78], [-2.13, 8.27, 37.78], [6.01, 4.5, 36.23], [6.07, 6.13, 36.22], [-0.82, 6.64, 35.45], [-0.75, 8.27, 35.46], [-0.89, 4.5, 33.9], [-0.83, 6.13, 33.9], [6.08, 6.64, 33.13], [-2.13, 8.27, 33.14], [6.0, 4.48, 31.58], [6.07, 6.12, 31.58], [4.7, 6.65, 30.87], [4.77, 8.27, 30.84], [-0.9, 4.48, 29.18], [-0.82, 6.12, 29.25], [6.09, 6.76, 28.81], [-2.14, 8.24, 28.53], [7.24, 0.33, 42.91], [7.3, 1.82, 43.12], [5.93, 2.34, 42.5], [6.0, 3.98, 42.44], [5.86, 0.22, 40.82], [5.92, 1.84, 40.84], [7.31, 2.34, 40.1], [-0.9, 3.98, 40.11], [7.24, 0.21, 38.55], [7.3, 1.84, 38.54], [5.93, 2.35, 37.78], [6.0, 3.98, 37.78], [5.86, 0.21, 36.23], [5.92, 1.84, 36.22], [7.31, 2.35, 35.45], [-0.9, 3.98, 35.46], [7.24, 0.21, 33.9], [7.3, 1.84, 33.9], [5.93, 2.35, 33.13], [6.0, 3.98, 33.14], [5.86, 0.2, 31.58], [5.92, 1.83, 31.57], [4.54, 2.36, 30.83], [4.62, 3.98, 30.84], [7.23, 0.18, 29.2], [7.31, 1.83, 29.23], [5.93, 2.48, 28.78], [5.99, 3.96, 28.56], [1.87, 4.62, 42.91], [1.93, 6.11, 43.12], [0.56, 6.62, 42.5], [0.63, 8.27, 42.44], [0.49, 4.51, 40.82], [0.55, 6.12, 40.84], [1.94, 6.63, 40.1], [2.01, 8.27, 40.11], [1.87, 4.5, 38.55], [1.93, 6.13, 38.54], [0.56, 6.64, 37.78], [0.63, 8.27, 37.78], [0.49, 4.5, 36.23], [0.55, 6.13, 36.22], [1.94, 6.64, 35.45], [2.01, 8.27, 35.46], [1.87, 4.5, 33.9], [1.93, 6.13, 33.9], [0.56, 6.64, 33.13], [0.63, 8.27, 33.14], [0.49, 4.48, 31.58], [0.55, 6.12, 31.58], [-0.81, 6.65, 30.87], [-0.76, 8.26, 30.84], [1.87, 4.47, 29.19], [1.94, 6.12, 29.24], [0.57, 6.76, 28.79], [0.62, 8.24, 28.58], [1.73, 0.33, 42.91], [1.78, 1.82, 43.12], [0.41, 2.34, 42.5], [0.49, 3.98, 42.44], [0.34, 0.22, 40.82], [0.4, 1.84, 40.84], [1.79, 2.34, 40.1], [1.86, 3.98, 40.11], [1.72, 0.21, 38.55], [1.78, 1.84, 38.54], [0.42, 2.35, 37.78], [0.48, 3.98, 37.78], [0.34, 0.21, 36.23], [0.4, 1.84, 36.22], [1.8, 2.35, 35.45], [1.86, 3.98, 35.46], [1.72, 0.21, 33.9], [1.78, 1.84, 33.9], [0.42, 2.35, 33.13], [0.48, 3.98, 33.14], [0.34, 0.2, 31.58], [0.41, 1.84, 31.57], [7.31, 2.36, 30.86], [-0.91, 3.97, 30.84], [1.72, 0.2, 29.19], [1.79, 1.83, 29.24], [0.43, 2.49, 28.81], [0.47, 3.96, 28.56], [4.63, 4.62, 42.91], [4.69, 6.11, 43.12], [3.32, 6.62, 42.5], [3.39, 8.27, 42.44], [3.25, 4.51, 40.82], [3.31, 6.12, 40.84], [4.7, 6.63, 40.1], [4.77, 8.27, 40.11], [4.63, 4.5, 38.55], [4.69, 6.13, 38.54], [3.32, 6.64, 37.78], [3.39, 8.27, 37.78], [3.25, 4.5, 36.23], [3.31, 6.13, 36.22], [4.7, 6.64, 35.45], [4.76, 8.27, 35.46], [4.63, 4.5, 33.9], [4.69, 6.13, 33.9], [3.32, 6.64, 33.13], [3.39, 8.27, 33.14], [3.25, 4.48, 31.57], [3.31, 6.12, 31.58], [1.95, 6.65, 30.86], [2.01, 8.27, 30.84], [4.62, 4.47, 29.19], [4.7, 6.12, 29.25], [3.33, 6.75, 28.78], [3.39, 8.24, 28.56], [4.49, 0.33, 42.91], [4.54, 1.82, 43.12], [3.17, 2.34, 42.5], [3.24, 3.98, 42.44], [3.1, 0.22, 40.82], [3.16, 1.84, 40.84], [4.55, 2.34, 40.1], [4.62, 3.98, 40.11], [4.48, 0.21, 38.55], [4.54, 1.84, 38.54], [3.17, 2.35, 37.78], [3.24, 3.98, 37.78], [3.1, 0.21, 36.23], [3.16, 1.84, 36.22], [4.55, 2.35, 35.45], [4.62, 3.98, 35.46], [4.48, 0.21, 33.9], [4.54, 1.84, 33.9], [3.17, 2.35, 33.13], [3.24, 3.98, 33.14], [3.1, 0.2, 31.57], [3.17, 1.83, 31.57], [1.81, 2.36, 30.84], [1.85, 3.98, 30.84], [4.47, 0.2, 29.19], [4.55, 1.83, 29.22], [3.18, 2.45, 28.56], [3.23, 3.98, 28.58]], "relaxed_positions_A": [[5.35, 4.79, 7.28], [-0.14, 6.77, 8.36], [4.0, 6.82, 8.0], [5.12, 0.28, 8.82], [0.81, 1.18, 9.21], [3.67, 3.18, 10.15], [-0.51, 3.17, 10.04], [6.45, 5.21, 10.93], [1.82, 6.06, 11.26], [4.68, 8.16, 12.01], [0.56, 8.14, 12.08], [1.76, 1.64, 12.88], [5.4, 2.47, 13.2], [0.0, 4.53, 14.01], [4.14, 4.53, 14.01], [2.88, 6.6, 14.81], [-1.76, 7.43, 15.14], [3.58, 0.92, 15.94], [7.72, 0.92, 15.94], [6.46, 2.99, 16.75], [1.82, 3.81, 17.07], [4.7, 5.88, 17.88], [0.56, 5.88, 17.88], [-0.7, 7.95, 18.69], [5.4, 0.2, 19.01], [0.0, 2.27, 19.82], [4.14, 2.27, 19.82], [2.88, 4.33, 20.62], [6.56, 5.15, 20.98], [1.11, 7.23, 21.82], [5.29, 7.24, 21.73], [6.48, 0.73, 22.5], [1.78, 1.66, 22.9], [4.67, 3.62, 23.65], [0.46, 3.65, 23.91], [-0.87, 5.59, 24.85], [3.12, 6.46, 24.86], [0.06, 0.04, 25.5], [1.8, 8.52, 25.54], [3.0, 2.04, 26.35], [-0.89, 4.62, 42.92], [-0.83, 6.1, 43.13], [6.08, 6.62, 42.51], [-2.13, 8.26, 42.45], [6.01, 4.5, 40.83], [6.07, 6.12, 40.85], [-0.82, 6.63, 40.11], [-0.75, 8.26, 40.12], [-0.89, 4.49, 38.56], [-0.83, 6.12, 38.55], [6.08, 6.64, 37.79], [-2.13, 8.27, 37.79], [6.01, 4.49, 36.24], [6.07, 6.12, 36.23], [-0.82, 6.64, 35.46], [-0.75, 8.27, 35.47], [-0.89, 4.49, 33.91], [-0.83, 6.12, 33.91], [6.08, 6.64, 33.14], [-2.13, 8.27, 33.15], [6.0, 4.47, 31.58], [6.07, 6.12, 31.58], [4.7, 6.64, 30.87], [4.77, 8.26, 30.84], [-0.9, 4.47, 29.17], [-0.82, 6.12, 29.24], [6.09, 6.75, 28.79], [-2.14, 8.24, 28.52], [7.24, 0.33, 42.92], [7.3, 1.81, 43.13], [5.93, 2.33, 42.51], [6.0, 3.98, 42.45], [5.86, 0.22, 40.83], [5.92, 1.83, 40.85], [7.31, 2.34, 40.11], [-0.9, 3.98, 40.12], [7.24, 0.2, 38.56], [7.3, 1.83, 38.55], [5.93, 2.35, 37.79], [5.99, 3.98, 37.79], [5.86, 0.2, 36.24], [5.92, 1.83, 36.23], [7.31, 2.35, 35.46], [-0.9, 3.98, 35.47], [7.24, 0.2, 33.91], [7.3, 1.83, 33.91], [5.93, 2.35, 33.14], [5.99, 3.98, 33.15], [5.86, 0.19, 31.58], [5.92, 1.83, 31.57], [4.54, 2.36, 30.83], [4.62, 3.97, 30.84], [7.23, 0.18, 29.19], [7.31, 1.83, 29.22], [5.93, 2.48, 28.77], [5.99, 3.96, 28.55], [1.87, 4.62, 42.92], [1.93, 6.1, 43.13], [0.56, 6.62, 42.51], [0.63, 8.26, 42.45], [0.49, 4.5, 40.83], [0.55, 6.12, 40.85], [1.94, 6.63, 40.11], [2.01, 8.26, 40.12], [1.87, 4.49, 38.56], [1.93, 6.12, 38.55], [0.56, 6.64, 37.79], [0.63, 8.27, 37.79], [0.49, 4.49, 36.24], [0.55, 6.12, 36.23], [1.94, 6.64, 35.46], [2.0, 8.27, 35.47], [1.87, 4.49, 33.91], [1.93, 6.12, 33.91], [0.56, 6.64, 33.14], [0.63, 8.27, 33.15], [0.49, 4.48, 31.58], [0.55, 6.12, 31.58], [-0.81, 6.64, 30.87], [-0.76, 8.26, 30.84], [1.87, 4.47, 29.18], [1.94, 6.12, 29.24], [0.57, 6.75, 28.77], [0.62, 8.24, 28.58], [1.73, 0.33, 42.92], [1.78, 1.81, 43.13], [0.41, 2.33, 42.51], [0.48, 3.98, 42.45], [0.34, 0.22, 40.83], [0.4, 1.83, 40.85], [1.79, 2.34, 40.11], [1.86, 3.98, 40.12], [1.72, 0.2, 38.56], [1.78, 1.83, 38.55], [0.41, 2.35, 37.79], [0.48, 3.98, 37.79], [0.34, 0.2, 36.24], [0.4, 1.83, 36.23], [1.79, 2.35, 35.46], [1.86, 3.98, 35.47], [1.72, 0.2, 33.91], [1.78, 1.83, 33.91], [0.41, 2.35, 33.14], [0.48, 3.98, 33.15], [0.34, 0.2, 31.58], [0.4, 1.83, 31.58], [7.31, 2.36, 30.87], [-0.91, 3.97, 30.84], [1.72, 0.2, 29.19], [1.78, 1.83, 29.24], [0.43, 2.49, 28.79], [0.48, 3.96, 28.55], [4.63, 4.62, 42.92], [4.69, 6.1, 43.13], [3.32, 6.62, 42.51], [3.39, 8.26, 42.45], [3.25, 4.5, 40.83], [3.31, 6.12, 40.85], [4.7, 6.63, 40.11], [4.77, 8.26, 40.12], [4.63, 4.49, 38.56], [4.69, 6.12, 38.55], [3.32, 6.64, 37.79], [3.38, 8.27, 37.79], [3.25, 4.49, 36.24], [3.31, 6.12, 36.23], [4.7, 6.64, 35.46], [4.76, 8.27, 35.47], [4.63, 4.49, 33.91], [4.69, 6.12, 33.91], [3.32, 6.64, 33.14], [3.38, 8.27, 33.15], [3.25, 4.48, 31.58], [3.31, 6.12, 31.58], [1.95, 6.65, 30.86], [2.01, 8.27, 30.84], [4.62, 4.47, 29.18], [4.7, 6.12, 29.24], [3.33, 6.75, 28.76], [3.39, 8.24, 28.55], [4.48, 0.33, 42.92], [4.54, 1.81, 43.13], [3.17, 2.33, 42.51], [3.24, 3.98, 42.45], [3.1, 0.22, 40.83], [3.16, 1.83, 40.85], [4.55, 2.34, 40.11], [4.62, 3.98, 40.12], [4.48, 0.2, 38.56], [4.54, 1.83, 38.55], [3.17, 2.35, 37.79], [3.24, 3.98, 37.79], [3.1, 0.2, 36.24], [3.16, 1.83, 36.23], [4.55, 2.35, 35.46], [4.62, 3.98, 35.47], [4.48, 0.2, 33.91], [4.54, 1.83, 33.91], [3.17, 2.35, 33.14], [3.24, 3.98, 33.15], [3.1, 0.19, 31.58], [3.16, 1.83, 31.58], [1.81, 2.36, 30.84], [1.85, 3.98, 30.85], [4.47, 0.19, 29.18], [4.55, 1.83, 29.22], [3.18, 2.45, 28.57], [3.24, 3.98, 28.58]], "largest_force_eV_per_A": 0.015}, "run_times": ["structure search with the learned potential PET-MAD and D3 (208 atoms): 603 s on 16 vCPUs (AMD EPYC).", "r²SCAN+rVV10 potentials and edges of a bulk crystal in our DFT code, 2 runs (4 atoms): 3 to 6 s each on 16 vCPUs (AMD EPYC, Intel Xeon).", "HSE06 band edges of a bulk crystal in our DFT code, 2 runs (4 atoms): 4 to 6 s each on 16 vCPUs (AMD EPYC).", "r²SCAN+rVV10 relaxation of a slab in our DFT code, 3 runs (40 to 208 atoms): 50 to 177 s each on 16 vCPUs (AMD EPYC, Intel Xeon).", "r²SCAN+rVV10 single point of a slab in our DFT code, 3 runs (40 to 208 atoms): 36 to 558 s each on 16 vCPUs (AMD EPYC, Intel Xeon)."]}